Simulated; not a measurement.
{"formula": "Nb3Ga2C", "space_group": "P4_132", "property": "Bader charges", "method": {"name": "r²SCAN, with Bader's analysis of the density", "program": "our DFT code", "known_error": "In our tests on over 100 crystals, our DFT code's and VASP's mean charges of an element differed by 0.01 e in the median, and by about 0.3 e at most, in perchlorates, where our DFT code's match a calculation with all the electrons."}, "notes": ["A Bader charge is not an oxidation state: in a salt it's usually smaller, and in an alloy it also counts how the atoms share the space.", "Our own script averages the atoms' charges, and gives any maximum of the density on a bond between two like atoms of a non-metal or metalloid to those atoms.", "Electrons between the atoms, as in an electride, count as an atom's unless the density has a maximum there."], "structure": {"cell": {"a": 7.058}, "sites": [["Nb", "12d", 0.125, 0.2053, 0.4553], ["Ga", "8c", 0.0693, 0.0693, 0.0693], ["C", "4a", 0.375, 0.375, 0.375]], "relaxed_in": "r²SCAN", "starting_structure": "a guess, made by putting other elements into another crystal's structure, and relaxing or resizing it with learned potentials"}, "values": {"mean_charges_e": {"Nb": 0.98, "Ga": -0.55, "C": -1.84}, "mean_basin_volumes_Å3": {"Nb": 14.5, "Ga": 16.6, "C": 11.2}}, "ground_state": {"method": "r²SCAN", "program": "our DFT code", "energy_above_hull_meV_per_atom": 30, "magnetic_order": "none"}, "run_times": {"this_property": ["Our DFT code, r²SCAN single point with Bader charges (24 atoms, 256 k-points): 77 s on 4 vCPUs (AMD EPYC)."]}}